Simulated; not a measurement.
{"series": "Paramagnetic pairs with P on a site of Si in SiGe, ordered as zinc blende (the real alloy is random), at the charge +1", "what_changes": "its partner (a small v is a vacancy)", "about": "These values are gathered from the members' own records, and the series may have further members that aren't given here. A pair of members is compared in the methods that have both. The methods disagree on it if two put it in opposite orders, each by more than any stated margin, and it's otherwise too close to tell if one is within that margin. Signs are counted likewise. A percentage is null where the mean size is within the margin. Agreement between methods doesn't show that they're right.", "quantities": [{"quantity": "the principal hyperfine coupling of ⁷³Ge, for the shell and along the axis where it's largest in HSE06, in MHz", "methods_and_checks": ["These are calculated by DFT in VASP, in HSE06, a dielectric-dependent PBE0, r²SCAN and PBEsol, all at HSE06's static structure, with no spin–orbit coupling. Even in the hybrids, a small isotropic part can be off by tens of per cent or more for that reason, as each record's tests on radicals show. Each cell has one k-point. For the same spin density a coupling goes as 1/S. Against measured couplings, HSE06's median error in size was 7% for nuclei other than transition-metal guests' own, which passed our check, and 39% for those, which missed it: d³ and d⁵ ions were too small, and the d⁷ and d⁸ ions of Co, Ni and Cu too large."], "members": [{"member": "H_i, S = 1/2", "note": "never the lowest charge. In PBEsol this coupling differs between the one k-point and a mesh by 18% of the larger.", "HSE06": -83.8, "DD-PBE0": -68.1, "r²SCAN": -77.9, "PBEsol": -52.1}, {"member": "P_Ge, S = 1/2", "note": "In PBEsol this coupling differs between the one k-point and a mesh by 35% of the larger.", "HSE06": -11.0, "DD-PBE0": -11.0, "r²SCAN": -11.1, "PBEsol": -10.7}], "agreement": {"margin": 1.0, "all methods": {"on_each_member's_sign": {"agree": 2, "disagree": 0}, "on_each_pair's_order": {"agree": 1, "disagree": 0}}, "DD-PBE0 against HSE06": {"on_each_member's_sign": {"agree": 2, "disagree": 0}, "on_each_pair's_order": {"agree": 1, "disagree": 0}, "mean_difference": 7.85, "mean_absolute_difference_as_percent_of_the_mean_size": 16.6, "mean_absolute_difference_in_changes_between_members_as_percent_of_their_mean_size": 21.6}, "r²SCAN against HSE06": {"on_each_member's_sign": {"agree": 2, "disagree": 0}, "on_each_pair's_order": {"agree": 1, "disagree": 0}, "mean_difference": 2.9, "mean_absolute_difference_as_percent_of_the_mean_size": 6.3, "mean_absolute_difference_in_changes_between_members_as_percent_of_their_mean_size": 8.2}, "PBEsol against HSE06": {"on_each_member's_sign": {"agree": 2, "disagree": 0}, "on_each_pair's_order": {"agree": 1, "disagree": 0}, "mean_difference": 16.0, "mean_absolute_difference_as_percent_of_the_mean_size": 33.8, "mean_absolute_difference_in_changes_between_members_as_percent_of_their_mean_size": 43.1}}}, {"quantity": "the principal hyperfine coupling of ²⁹Si, for the shell and along the axis where it's largest in HSE06, in MHz", "methods_and_checks": ["These are calculated by DFT in VASP, in HSE06, a dielectric-dependent PBE0, r²SCAN and PBEsol, all at HSE06's static structure, with no spin–orbit coupling. Even in the hybrids, a small isotropic part can be off by tens of per cent or more for that reason, as each record's tests on radicals show. Each cell has one k-point. For the same spin density a coupling goes as 1/S. Against measured couplings, HSE06's median error in size was 7% for nuclei other than transition-metal guests' own, which passed our check, and 39% for those, which missed it: d³ and d⁵ ions were too small, and the d⁷ and d⁸ ions of Co, Ni and Cu too large."], "members": [{"member": "H_i, S = 1/2", "note": "never the lowest charge", "HSE06": -27.4, "DD-PBE0": -27.7, "r²SCAN": -29.6, "PBEsol": -25.5}, {"member": "P_Ge, S = 1/2", "note": "In PBEsol this coupling differs between the one k-point and a mesh by 38% of the larger.", "HSE06": -24.0, "DD-PBE0": -24.0, "r²SCAN": -25.8, "PBEsol": -23.6}], "agreement": {"margin": 1.0, "all methods": {"on_each_member's_sign": {"agree": 2, "disagree": 0}, "on_each_pair's_order": {"agree": 1, "disagree": 0}}, "DD-PBE0 against HSE06": {"on_each_member's_sign": {"agree": 2, "disagree": 0}, "on_each_pair's_order": {"agree": 1, "disagree": 0}, "mean_difference": -0.15, "mean_absolute_difference_as_percent_of_the_mean_size": 0.6, "mean_absolute_difference_in_changes_between_members_as_percent_of_their_mean_size": 8.8}, "r²SCAN against HSE06": {"on_each_member's_sign": {"agree": 2, "disagree": 0}, "on_each_pair's_order": {"agree": 1, "disagree": 0}, "mean_difference": -2.0, "mean_absolute_difference_as_percent_of_the_mean_size": 7.8, "mean_absolute_difference_in_changes_between_members_as_percent_of_their_mean_size": 11.8}, "PBEsol against HSE06": {"on_each_member's_sign": {"agree": 2, "disagree": 0}, "on_each_pair's_order": {"agree": 1, "disagree": 0}, "mean_difference": 1.15, "mean_absolute_difference_as_percent_of_the_mean_size": 4.5, "mean_absolute_difference_in_changes_between_members_as_percent_of_their_mean_size": 44.1}}}]}